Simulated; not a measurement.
{"material": "P4/ncc Sr₃SiO₅(101) on I4/mmm Ca₄Bi₂O(001)", "family": "junctions of semiconductors and insulators", "design": {"substrate": "Ca4Bi2O", "film": "Sr3SiO5", "fit": 1}, "method": "One abrupt interface between two stoichiometric slabs in vacuum, at 0 K, with the film strained to the substrate. Indices are on the axes of each space group's standard setting. Each crystal was relaxed beforehand in r²SCAN+rVV10 in VASP. The learned potential PET-MAD ranked its faces and endings, and with D3 chose the arrangement, and but for magnetic metals and some other magnets set the film's thinning and inner displacements and each slab's far face, which DFT holds as they are. r²SCAN+rVV10 in our DFT code (PAW, 480 eV, dipole correction) relaxed up to 6 Å on each side of the interface, and the same atoms of each slab alone, for up to three pairs of endings. The values are those of the pair with the highest work of separation less the cost of its two cuts, which is the potential's less what the bare slabs gain in DFT. Band edges are those of the unstrained bulk crystals in HSE06, plus any spin–orbit shift from r²SCAN in VASP, lined up by the atoms' potentials in each slab's middle, and followed to the interface along any field there.", "check_against_measurements": {"summary": "The valence offsets were compared with published measurements on 103 pairs, whatever face was measured, and the conduction offsets on 40, many of them derived from measured gaps. They were 0.91 and 0.93 eV off (root mean square). Half of the valence offsets were within 0.38 eV, but 19 missed by over 1 eV, and the worst by 3.9 eV. Sorted afterwards, those with a face that is said to be made neutral by a partly filled plane, or with a warning of a field, did no better than predicting no change, and those with a gap of over 6 eV were about 1.2 eV off. The work and the dipole are unchecked. About a fifth of the library was added after this comparison: most of its magnets, ordered alloys and semimetals, every crystal of over 24 atoms, and those with Pr, Nd or a noble gas.", "properties": {"valence offset": {"bar": "missed, with a mean error in a change of 0.92 eV, against a bar of 0.35 and 1.76 for predicting no change", "least_change_taken_as_resolved": "0.95 eV"}, "conduction offset": {"bar": "missed, with a mean error in a change of 0.70 eV, against a bar of 0.35 and 1.42 for predicting no change", "least_change_taken_as_resolved": "0.95 eV"}}}, "known_limit": "Our DFT code often warns that a k-mesh, which is shifted off Γ, lacks the crystal's symmetry. For 107 bulk crystals with that warning, the HSE06 gaps were within 0.1 eV of VASP's. Its effect on the slabs is untested.", "warnings": ["Only those faces of Sr₃SiO₅ that have small cells were tried, so it may have one of lower energy.", "Nothing tests how far the two crystals would react in time, or whether this interface could be grown. Other faces, endings or oxygen contents can give very different values."], "caution": "Some of these results are doubtful; see the notes after them.", "substrate": {"formula": "Ca4Bi2O", "space_group": "I4/mmm", "lattice_lengths_A": [4.722, 4.722, 16.466], "face": "(001)", "cells_in_the_ending": 1, "outer_planes_before_relaxing": "Ca, Bi at 0.4 Å, Ca₂O at 2.7 Å", "on_the_relaxed_bare_face": "each element's outermost atom lies at a depth of 0.0 Å for Ca, 0.2 Å for Bi and 2.5 Å for O", "hse06_gap_eV": 0.92, "r2scan_rvv10_gap_without_spin_orbit_coupling_eV": 1.15, "spin_orbit_coupling_included": true, "bare_ionisation_energy_eV": 3.52, "bare_electron_affinity_eV": 2.6}, "film": {"formula": "Sr3SiO5", "space_group": "P4/ncc", "lattice_lengths_A": [6.902, 6.902, 10.787], "face": "(101)", "cells_in_the_ending": 1, "outer_planes_before_relaxing": "O₃, Sr₂O at 1.1 Å, Sr₂Si₂O₂ at 1.4 Å, Sr₂O at 1.8 Å (the cut goes through a plane of O₄, and leaves it partly filled, with O₃)", "on_the_relaxed_bare_face": "each element's outermost atom lies at a depth of 0.0 Å for O, 0.5 Å for Sr and 1.0 Å for Si", "note": "The lattice lengths are the unstrained crystal's, and the bare levels the strained film's.", "hse06_gap_eV": 5.61, "r2scan_rvv10_gap_without_spin_orbit_coupling_eV": 4.64, "spin_orbit_coupling_included": true, "bare_ionisation_energy_eV": 5.86, "bare_electron_affinity_eV": 0.25}, "fit": "1 cell of Sr₃SiO₅(101) on 4 of Ca₄Bi₂O(001), with [010] along [1-10], in 89.2 Å² and 210 atoms; the film is strained by +4.3% and −3.3% in the plane and +0.0% along its normal", "values": {"valence_offset_eV": -3.47, "conduction_offset_eV": 1.22, "work_of_separation_J_per_m2": 1.06, "shortest_distance_across_A": 2.14, "interface_dipole_eV": -1.14, "alignment": "straddling (type I), with the lower conduction edge in Ca₄Bi₂O and the higher valence edge in Ca₄Bi₂O"}, "standard_errors": {"work_of_separation_J_per_m2": 0.02, "valence_offset_eV": 0.1, "conduction_offset_eV": 0.1, "interface_dipole_eV": 0.08, "shortest_distance_across_A": 0.01}, "definitions": {"valence_offset_eV": "The film's valence edge less the substrate's.", "conduction_offset_eV": "The film's conduction edge less the substrate's.", "work_of_separation_J_per_m2": "The energy to part the interface into two relaxed slabs, with the film still strained.", "shortest_distance_across_A": "The shortest distance between an atom of the substrate and one of the film.", "interface_dipole_eV": "How far joining raises the film's levels against the substrate's, from where a common vacuum level puts them.", "standard_errors": "Rough allowances for tied endings, a field in a slab, charge in r²SCAN's bands or a semimetal's gap on the k-mesh. They aren't statistical, and leave out the method's own error."}, "search": ["the learned potential PET-MAD, with D3's dispersion, relaxed 32 placings of 2 pairs of endings, and has a work of separation of 1.18 J/m² for this one", "Ca₄Bi₂O ends, before relaxing and in one cell of its face, in Ca, Bi at 0.4 Å, Ca₂O at 2.7 Å", "Sr₃SiO₅ ends, before relaxing and in one cell of its face, in O₃, Sr₂O at 1.1 Å, Sr₂Si₂O₂ at 1.4 Å, Sr₂O at 1.8 Å (the cut goes through a plane of O₄, and leaves it partly filled, with O₃)"], "other_endings": ["in the same DFT with Sr₃SiO₅ ending in O₂, O at 0.5 Å, Sr₂O at 1.2 Å, Sr₂Si₂O₂ at 1.6 Å (the cut goes through a plane of O₄, and leaves it partly filled, with O₂), which ranks 0.02 J/m² behind: valence offset −3.67 eV, conduction offset +1.02 eV, dipole −1.30 eV and work of separation 1.11 J/m², with a bare ionisation energy of 5.89 eV for Sr₃SiO₅ and O–Ca nearest across (its joined cell's furthest atom, of O, moved 1.12 Å; less sure, for a rearranged bare slab)", "another pair of endings ties with the first, in this ranking or in the potential's alone, so its values could have come first"], "bonding": "shortest distance across 2.14 Å (O–Ca, the film's atom first); contacts within 1.17 times their covalent radii and 0.7 Å of both atoms' shortest: O–Ca 4.5 per nm² at 2.14–2.38 Å, Sr–Bi 5.6 per nm² at 3.31–3.98 Å", "structure": {"cell_A": [[4.722, 4.722, 0.0], [-9.444, 9.444, 0.0], [0.0, 0.0, 57.6]], "symbols": "Ca Bi Ca Ca O Bi Ca Ca Bi Ca Ca O Bi Ca Ca Bi Ca Ca O Bi Ca Ca Bi Ca Ca O Bi Ca Ca Bi Ca Ca O Bi Ca Ca Bi Ca Ca O Bi Ca Ca Bi Ca Ca O Bi Ca Ca Bi Ca Ca O Bi Ca Ca Bi Ca Ca O Bi Ca Ca Bi Ca Ca O Bi Ca Ca Bi Ca Ca O Bi Ca Ca Bi Ca Ca O Bi Ca O O O Sr Sr O O Sr Si Si Sr O O Sr Sr O O O O O O Sr Sr O O Sr Si Si Sr O O Sr Sr O O O O O O Sr Sr O O Sr Si Si Sr O O Sr Sr O O O O O O Sr Sr O O Sr Si Si Sr O O Sr Sr O O O O O O Sr Sr O O Sr Si Si Sr O O Sr Sr O O O O O O Sr Sr O O Sr Si Si Sr O O Sr Sr O O O O O O Sr Sr O O Sr Si Si Sr O O Sr Sr O O O", "substrate_atoms": 84, "positions_from_the_learned_potential_A": [[-0.0, 9.44, 7.22], [-2.37, 7.08, 7.37], [-2.36, 4.72, 9.75], [-4.72, 7.08, 9.75], [-0.0, 9.44, 9.69], [-2.36, 7.08, 12.07], [-4.72, 4.72, 12.44], [-2.36, 7.08, 15.3], [-4.72, 4.72, 15.67], [-4.72, 7.08, 17.99], [-2.36, 4.72, 17.99], [-2.36, 7.08, 17.99], [-4.72, 4.72, 20.3], [-2.36, 7.08, 20.67], [-4.72, 4.72, 23.53], [-2.36, 7.08, 23.9], [-2.32, 4.73, 26.16], [-4.68, 7.09, 26.12], [-4.71, 4.8, 26.1], [-2.09, 7.13, 28.57], [-4.57, 5.06, 28.91], [-4.72, 9.44, 7.22], [-2.37, 11.8, 7.37], [-2.36, 9.44, 9.75], [-4.72, 11.8, 9.75], [-4.72, 9.44, 9.69], [-7.08, 7.08, 12.07], [-4.72, 9.44, 12.44], [-7.08, 7.08, 15.3], [-4.72, 9.44, 15.67], [-4.72, 11.8, 17.99], [-2.36, 9.44, 17.99], [-7.08, 7.08, 17.99], [-4.72, 9.44, 20.3], [-7.08, 7.08, 20.67], [-4.72, 9.44, 23.53], [-7.08, 7.08, 23.9], [-2.3, 9.46, 26.22], [-4.76, 11.79, 26.29], [-4.7, 9.41, 26.31], [-2.48, 11.83, 28.8], [-4.51, 9.17, 28.76], [4.72, 4.72, 7.22], [2.36, 2.36, 7.37], [-7.09, 9.44, 9.75], [-0.0, 2.36, 9.75], [-4.72, 14.16, 9.69], [2.36, 2.36, 12.07], [0.0, 0.0, 12.44], [2.36, 2.36, 15.3], [0.0, 0.0, 15.67], [0.0, 2.36, 17.99], [-7.08, 9.44, 17.99], [2.36, 2.36, 17.99], [0.0, 0.0, 20.3], [2.36, 2.36, 20.67], [0.0, 0.0, 23.53], [2.36, 2.36, 23.9], [-7.12, 9.42, 26.29], [-0.03, 2.36, 26.17], [4.69, 4.7, 26.22], [-7.12, 11.75, 28.65], [4.53, 4.85, 28.88], [-0.0, 4.72, 7.22], [2.36, 7.08, 7.37], [2.36, 4.72, 9.75], [-0.0, 7.08, 9.75], [-0.0, 4.72, 9.69], [-2.36, 2.36, 12.07], [0.0, 4.72, 12.44], [-2.36, 2.36, 15.3], [0.0, 4.72, 15.67], [0.0, 7.08, 17.99], [2.36, 4.72, 17.99], [-2.36, 2.36, 17.99], [0.0, 4.72, 20.3], [-2.36, 2.36, 20.67], [0.0, 4.72, 23.53], [-2.36, 2.36, 23.9], [2.3, 4.7, 26.18], [0.02, 7.08, 26.16], [-0.0, 4.7, 25.94], [2.23, 7.09, 28.37], [-0.13, 4.58, 29.08], [-2.45, 7.6, 50.3], [1.06, 6.63, 50.38], [-8.76, 8.91, 50.26], [-2.36, 11.69, 49.68], [0.07, 4.65, 49.91], [2.67, 3.75, 49.66], [-4.7, 6.28, 49.63], [-7.5, 10.73, 49.18], [-5.18, 12.93, 49.34], [-3.03, 6.34, 49.46], [-0.17, 8.36, 49.61], [-4.88, 11.3, 49.28], [-2.38, 4.85, 49.53], [2.93, 6.32, 49.14], [-4.14, 8.94, 48.89], [-2.89, 6.85, 47.89], [0.21, 2.64, 48.28], [-5.04, 13.6, 47.82], [-6.59, 8.58, 47.98], [-2.48, 10.18, 47.81], [0.23, 5.69, 47.61], [-5.01, 6.18, 46.88], [2.0, 3.88, 46.89], [0.29, 8.37, 46.95], [-6.58, 10.89, 46.65], [-1.77, 4.59, 46.67], [-6.37, 9.27, 46.5], [0.71, 6.82, 46.54], [-4.06, 11.65, 46.46], [2.35, 6.66, 46.52], [-4.84, 8.83, 46.12], [-0.02, 1.16, 46.12], [-2.28, 8.22, 46.09], [-7.46, 8.87, 45.35], [-3.12, 6.05, 45.22], [0.02, 6.57, 45.06], [0.43, 3.54, 45.04], [3.56, 4.07, 44.89], [-1.54, 10.69, 44.76], [0.43, 8.95, 43.98], [-6.64, 11.29, 43.98], [-4.14, 10.78, 43.95], [-1.9, 3.33, 43.68], [-4.98, 7.89, 43.61], [-2.62, 10.28, 43.6], [-0.27, 3.2, 43.6], [2.06, 5.55, 43.59], [-2.48, 8.64, 43.52], [0.25, 1.69, 43.24], [-3.98, 13.35, 43.22], [-1.6, 6.26, 43.22], [0.14, 4.28, 42.44], [-6.48, 9.39, 42.31], [-2.29, 10.96, 42.15], [-3.98, 5.85, 42.14], [0.23, 7.43, 41.98], [3.05, 3.09, 41.85], [-2.28, 3.45, 41.07], [-4.66, 10.55, 41.07], [2.93, 5.68, 41.05], [-3.77, 8.17, 40.77], [1.14, 1.81, 40.7], [-3.64, 6.53, 40.7], [3.46, 4.16, 40.69], [-1.28, 8.92, 40.68], [-4.35, 13.48, 40.61], [-2.12, 6.02, 40.34], [-6.69, 7.86, 40.31], [0.38, 5.52, 40.32], [-4.72, 6.12, 39.53], [-0.38, 3.3, 39.41], [2.76, 3.83, 39.25], [-6.27, 10.24, 39.23], [-3.14, 10.77, 39.07], [1.2, 7.95, 38.94], [3.17, 6.21, 38.16], [-3.9, 8.55, 38.16], [-1.4, 8.04, 38.14], [-8.61, 10.03, 37.87], [-2.24, 5.15, 37.8], [0.13, 7.54, 37.78], [-6.97, 9.9, 37.79], [-4.64, 12.25, 37.78], [0.26, 5.9, 37.71], [-6.45, 8.39, 37.43], [-1.24, 10.61, 37.41], [1.14, 3.51, 37.4], [-6.56, 10.98, 36.63], [-3.74, 6.64, 36.5], [0.46, 8.22, 36.34], [-1.23, 3.11, 36.33], [3.0, 4.65, 36.27], [-3.79, 9.75, 35.93], [0.47, 0.79, 35.36], [-1.94, 7.81, 35.22], [-3.69, 12.38, 35.18], [-1.05, 5.49, 34.92], [-5.71, 8.46, 34.86], [-0.92, 3.85, 34.9], [-3.28, 10.83, 34.83], [1.57, 6.13, 34.87], [-1.66, 10.58, 34.79], [0.63, 3.41, 34.55], [-3.95, 5.09, 34.51], [-6.31, 12.29, 34.6], [-2.01, 3.4, 33.77], [-7.23, 10.09, 33.52], [-3.96, 10.58, 33.35], [-3.38, 7.21, 33.12], [-0.38, 8.14, 33.07], [3.78, 5.16, 33.55], [-3.62, 13.01, 32.4], [-1.2, 6.05, 32.28], [1.62, 5.49, 32.09], [-5.97, 7.55, 32.42], [0.57, 2.63, 32.09], [3.1, 4.81, 32.11], [-4.45, 7.26, 31.85], [-1.97, 9.65, 31.99], [3.07, 3.17, 32.12], [-4.41, 5.77, 31.13], [-3.03, 3.18, 31.55], [-5.76, 10.28, 31.69], [-4.1, 8.59, 30.95], [-0.89, 4.11, 31.02], [-0.47, 0.54, 31.04]], "relaxed_positions_A": [[-0.0, 9.44, 7.22], [-2.37, 7.08, 7.37], [-2.36, 4.72, 9.75], [-4.72, 7.08, 9.75], [-0.0, 9.44, 9.69], [-2.36, 7.08, 12.07], [-4.72, 4.72, 12.44], [-2.36, 7.08, 15.3], [-4.72, 4.72, 15.67], [-4.72, 7.08, 17.99], [-2.36, 4.72, 17.99], [-2.36, 7.08, 17.99], [-4.72, 4.72, 20.3], [-2.36, 7.08, 20.67], [-4.72, 4.72, 23.53], [-2.36, 7.08, 23.9], [-2.32, 4.73, 26.17], [-4.68, 7.1, 26.12], [-4.7, 4.81, 26.15], [-2.09, 7.14, 28.56], [-4.59, 5.06, 28.89], [-4.72, 9.44, 7.22], [-2.37, 11.8, 7.37], [-2.36, 9.44, 9.75], [-4.72, 11.8, 9.75], [-4.72, 9.44, 9.69], [-7.08, 7.08, 12.07], [-4.72, 9.44, 12.44], [-7.08, 7.08, 15.3], [-4.72, 9.44, 15.67], [-4.72, 11.8, 17.99], [-2.36, 9.44, 17.99], [-7.08, 7.08, 17.99], [-4.72, 9.44, 20.3], [-7.08, 7.08, 20.67], [-4.72, 9.44, 23.53], [-7.08, 7.08, 23.9], [-2.3, 9.47, 26.22], [-4.76, 11.79, 26.29], [-4.7, 9.41, 26.31], [-2.48, 11.84, 28.78], [-4.52, 9.2, 28.76], [4.72, 4.72, 7.22], [2.36, 2.36, 7.37], [-7.09, 9.44, 9.75], [-0.0, 2.36, 9.75], [-4.72, 14.16, 9.69], [2.36, 2.36, 12.07], [0.0, 0.0, 12.44], [2.36, 2.36, 15.3], [0.0, 0.0, 15.67], [0.0, 2.36, 17.99], [-7.08, 9.44, 17.99], [2.36, 2.36, 17.99], [0.0, 0.0, 20.3], [2.36, 2.36, 20.67], [0.0, 0.0, 23.53], [2.36, 2.36, 23.9], [-7.12, 9.43, 26.29], [-0.03, 2.35, 26.18], [4.69, 4.7, 26.23], [-7.11, 11.73, 28.65], [4.53, 4.84, 28.89], [-0.0, 4.72, 7.22], [2.36, 7.08, 7.37], [2.36, 4.72, 9.75], [-0.0, 7.08, 9.75], [-0.0, 4.72, 9.69], [-2.36, 2.36, 12.07], [0.0, 4.72, 12.44], [-2.36, 2.36, 15.3], [0.0, 4.72, 15.67], [0.0, 7.08, 17.99], [2.36, 4.72, 17.99], [-2.36, 2.36, 17.99], [0.0, 4.72, 20.3], [-2.36, 2.36, 20.67], [0.0, 4.72, 23.53], [-2.36, 2.36, 23.9], [2.31, 4.7, 26.19], [0.02, 7.09, 26.16], [-0.01, 4.69, 25.97], [2.23, 7.08, 28.37], [-0.13, 4.57, 29.08], [-2.45, 7.59, 50.31], [1.06, 6.62, 50.38], [-8.77, 8.9, 50.26], [-2.36, 11.68, 49.69], [0.07, 4.64, 49.92], [2.67, 3.74, 49.67], [-4.71, 6.28, 49.64], [-7.5, 10.72, 49.18], [-5.19, 12.93, 49.34], [-3.04, 6.33, 49.46], [-0.17, 8.35, 49.62], [-4.88, 11.3, 49.29], [-2.39, 4.84, 49.53], [2.92, 6.31, 49.15], [-4.14, 8.93, 48.9], [-2.9, 6.85, 47.9], [0.21, 2.63, 48.29], [-5.04, 13.59, 47.83], [-6.6, 8.58, 47.99], [-2.49, 10.17, 47.82], [0.22, 5.69, 47.61], [-5.01, 6.17, 46.88], [1.99, 3.87, 46.89], [0.28, 8.36, 46.96], [-6.58, 10.89, 46.65], [-1.78, 4.58, 46.68], [-6.37, 9.26, 46.51], [0.7, 6.82, 46.54], [-4.06, 11.64, 46.47], [2.34, 6.66, 46.53], [-4.84, 8.82, 46.13], [-0.03, 1.15, 46.12], [-2.29, 8.21, 46.09], [-7.46, 8.86, 45.35], [-3.12, 6.04, 45.23], [0.01, 6.56, 45.07], [0.42, 3.53, 45.05], [3.56, 4.06, 44.89], [-1.55, 10.68, 44.76], [0.43, 8.94, 43.98], [-6.65, 11.28, 43.98], [-4.15, 10.78, 43.96], [-1.91, 3.32, 43.68], [-4.98, 7.89, 43.62], [-2.62, 10.27, 43.6], [-0.27, 3.19, 43.61], [2.05, 5.54, 43.6], [-2.49, 8.64, 43.53], [0.25, 1.68, 43.25], [-3.98, 13.35, 43.23], [-1.6, 6.25, 43.22], [0.13, 4.27, 42.45], [-6.49, 9.38, 42.32], [-2.29, 10.96, 42.16], [-3.98, 5.84, 42.15], [0.22, 7.42, 41.98], [3.04, 3.08, 41.86], [-2.28, 3.45, 41.08], [-4.66, 10.55, 41.08], [2.93, 5.67, 41.05], [-3.77, 8.16, 40.77], [1.13, 1.8, 40.7], [-3.64, 6.52, 40.7], [3.45, 4.16, 40.69], [-1.28, 8.91, 40.69], [-4.36, 13.47, 40.62], [-2.12, 6.01, 40.35], [-6.69, 7.86, 40.32], [0.38, 5.51, 40.32], [-4.72, 6.12, 39.54], [-0.38, 3.29, 39.41], [2.76, 3.82, 39.25], [-6.28, 10.23, 39.24], [-3.14, 10.76, 39.08], [1.2, 7.94, 38.95], [3.17, 6.2, 38.17], [-3.9, 8.54, 38.17], [-1.4, 8.03, 38.14], [-8.61, 10.02, 37.87], [-2.24, 5.14, 37.8], [0.12, 7.53, 37.79], [-6.97, 9.89, 37.8], [-4.65, 12.24, 37.79], [0.26, 5.89, 37.71], [-6.45, 8.38, 37.43], [-1.24, 10.6, 37.41], [1.14, 3.51, 37.41], [-6.57, 10.97, 36.63], [-3.75, 6.63, 36.5], [0.45, 8.21, 36.34], [-1.24, 3.1, 36.33], [3.0, 4.64, 36.31], [-3.79, 9.75, 35.97], [0.46, 0.78, 35.36], [-1.95, 7.81, 35.21], [-3.7, 12.38, 35.22], [-1.06, 5.49, 34.96], [-5.7, 8.45, 34.85], [-0.92, 3.85, 34.91], [-3.29, 10.83, 34.86], [1.57, 6.13, 34.85], [-1.66, 10.59, 34.82], [0.63, 3.42, 34.58], [-3.96, 5.09, 34.49], [-6.31, 12.28, 34.61], [-2.0, 3.42, 33.77], [-7.26, 10.08, 33.55], [-3.98, 10.57, 33.38], [-3.39, 7.22, 33.13], [-0.38, 8.11, 33.12], [3.74, 5.16, 33.58], [-3.63, 12.99, 32.41], [-1.19, 6.01, 32.31], [1.6, 5.49, 32.11], [-5.98, 7.55, 32.45], [0.55, 2.63, 32.09], [3.08, 4.8, 32.13], [-4.47, 7.26, 31.85], [-1.98, 9.62, 31.99], [3.05, 3.16, 32.15], [-4.41, 5.77, 31.15], [-3.05, 3.18, 31.53], [-5.78, 10.26, 31.69], [-4.11, 8.59, 30.95], [-0.9, 4.11, 31.02], [-0.47, 0.52, 31.07]], "largest_force_eV_per_A": 0.048}, "notes_on_the_results": {"warnings": ["Sr₃SiO₅'s bare levels, and so the dipole, are those of its partly filled plane, and may be far from a real surface's. So may the line-up, where the crystals hardly bond.", "The joined cell has rearranged, moving an atom of O in Sr₃SiO₅ by 1.2 Å, and another search could end elsewhere.", "Alone, the slab of Sr₃SiO₅ has rearranged, moving an atom of O by 1.4 Å, much as in the joined cell. Its bare levels are that slab's, and the work is measured against it."]}, "run_times": ["structure search with the learned potential PET-MAD and D3 (210 atoms): 658 s on 16 vCPUs (AMD EPYC).", "r²SCAN+rVV10 potentials and edges of a bulk crystal in our DFT code, 2 runs (7 to 36 atoms): 9 to 10 s each on 16 vCPUs (AMD EPYC, Intel Xeon).", "HSE06 band edges of a bulk crystal in our DFT code (7 atoms): 7 s on 16 vCPUs (AMD EPYC).", "HSE06 band edges of a bulk crystal in our DFT code (36 atoms): 8 s on 60 vCPUs (AMD EPYC).", "r²SCAN+rVV10 relaxation of a slab in our DFT code, 6 runs (84 to 210 atoms): 223 to 4,401 s each on 16 vCPUs (Intel Xeon).", "r²SCAN+rVV10 single point of a slab in our DFT code, 5 runs (84 to 210 atoms): 108 to 1,495 s each on 16 vCPUs (Intel Xeon)."]}